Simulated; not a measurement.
{"material": "Fd-3m C(111) on R-3 Y₆WO₁₂(10-11)", "family": "junctions of semiconductors and insulators", "design": {"substrate": "Y6WO12", "film": "C", "fit": 1}, "method": "One abrupt interface between two stoichiometric slabs in vacuum, at 0 K, with the film strained to the substrate. Indices are on the axes of each space group's standard setting. Each crystal was relaxed beforehand in r²SCAN+rVV10 in VASP. The learned potential PET-MAD ranked its faces and endings, and with D3 chose the arrangement, and but for magnetic metals and some other magnets set the film's thinning and inner displacements and each slab's far face, which DFT holds as they are. r²SCAN+rVV10 in our DFT code (PAW, 480 eV, dipole correction) relaxed up to 6 Å on each side of the interface, and the same atoms of each slab alone, for up to three pairs of endings. The values are those of the pair with the highest work of separation less the cost of its two cuts, which is the potential's less what the bare slabs gain in DFT. Band edges are those of the unstrained bulk crystals in HSE06, plus any spin–orbit shift from r²SCAN in VASP, lined up by the atoms' potentials in each slab's middle, and followed to the interface along any field there.", "check_against_measurements": {"summary": "The valence offsets were compared with published measurements on 103 pairs, whatever face was measured, and the conduction offsets on 40, many of them derived from measured gaps. They were 0.91 and 0.93 eV off (root mean square). Half of the valence offsets were within 0.38 eV, but 19 missed by over 1 eV, and the worst by 3.9 eV. Sorted afterwards, those with a face that is said to be made neutral by a partly filled plane, or with a warning of a field, did no better than predicting no change, and those with a gap of over 6 eV were about 1.2 eV off. The work and the dipole are unchecked. About a fifth of the library was added after this comparison: most of its magnets, ordered alloys and semimetals, every crystal of over 24 atoms, and those with Pr, Nd or a noble gas.", "properties": {"valence offset": {"bar": "missed, with a mean error in a change of 0.92 eV, against a bar of 0.35 and 1.76 for predicting no change", "least_change_taken_as_resolved": "0.95 eV"}, "conduction offset": {"bar": "missed, with a mean error in a change of 0.70 eV, against a bar of 0.35 and 1.42 for predicting no change", "least_change_taken_as_resolved": "0.95 eV"}}}, "known_limit": "Our DFT code often warns that a k-mesh, which is shifted off Γ, lacks the crystal's symmetry. For 107 bulk crystals with that warning, the HSE06 gaps were within 0.1 eV of VASP's. Its effect on the slabs is untested.", "warnings": ["Nothing tests how far the two crystals would react in time, or whether this interface could be grown. Other faces, endings or oxygen contents can give very different values."], "caution": "Some of these results are doubtful; see the notes after them.", "substrate": {"formula": "Y6WO12", "space_group": "R-3", "lattice_lengths_A": [9.737, 9.737, 9.293], "face": "(10-11)", "cells_in_the_ending": 1, "outer_planes_before_relaxing": "YO, O₂ at 0.8 Å, WO at 1.2 Å, O at 1.6 Å", "on_the_relaxed_bare_face": "each element's outermost atom lies at a depth of 0.0 Å for O, 0.3 Å for Y and 1.5 Å for W", "hse06_gap_eV": 4.42, "r2scan_rvv10_gap_without_spin_orbit_coupling_eV": 3.46, "spin_orbit_coupling_included": true, "bare_ionisation_energy_eV": 7.32, "bare_electron_affinity_eV": 2.9}, "film": {"formula": "C", "space_group": "Fd-3m", "lattice_lengths_A": [3.559, 3.559, 3.559], "face": "(111)", "cells_in_the_ending": 1, "outer_planes_before_relaxing": "C, C at 0.5 Å, C at 2.1 Å, C at 2.6 Å", "note": "The lattice lengths are the unstrained crystal's, and the bare levels the strained film's.", "hse06_gap_eV": 5.3, "r2scan_rvv10_gap_without_spin_orbit_coupling_eV": 4.34, "spin_orbit_coupling_included": false, "bare_ionisation_energy_eV": 6.16, "bare_electron_affinity_eV": 0.86}, "fit": "8 cells of C(111) on 1 of Y₆WO₁₂(10-11), with [3-2-1] along [1-10-1], in 40.7 Å² and 177 atoms; the film is strained by −3.3% and −4.0% in the plane and +0.3% along its normal", "values": {"valence_offset_eV": 1.85, "conduction_offset_eV": 2.74, "work_of_separation_J_per_m2": 1.32, "shortest_distance_across_A": 1.4, "interface_dipole_eV": 0.69, "alignment": "staggered (type II), with the lower conduction edge in Y₆WO₁₂ and the higher valence edge in C"}, "standard_errors": {}, "definitions": {"valence_offset_eV": "The film's valence edge less the substrate's.", "conduction_offset_eV": "The film's conduction edge less the substrate's.", "work_of_separation_J_per_m2": "The energy to part the interface into two relaxed slabs, with the film still strained.", "shortest_distance_across_A": "The shortest distance between an atom of the substrate and one of the film.", "interface_dipole_eV": "How far joining raises the film's levels against the substrate's, from where a common vacuum level puts them."}, "search": ["the learned potential PET-MAD, with D3's dispersion, relaxed 48 placings of 3 pairs of endings, and has a work of separation of 0.71 J/m² for this one", "Y₆WO₁₂ ends, before relaxing and in one cell of its face, in YO, O₂ at 0.8 Å, WO at 1.2 Å, O at 1.6 Å", "C ends, before relaxing and in one cell of its face, in C, C at 0.5 Å, C at 2.1 Å, C at 2.6 Å", "the far face of C, away from the interface, is capped with hydrogen, which the count of atoms includes"], "other_endings": ["in the same DFT with Y₆WO₁₂ ending in YO₂, YO at 0.8 Å, YO at 1.7 Å, O₂ at 2.4 Å, which ranks 0.14 J/m² behind: valence offset +1.43 eV, conduction offset +2.32 eV, dipole +0.42 eV and work of separation 1.03 J/m², with a bare ionisation energy of 7.17 eV for Y₆WO₁₂ and C–O nearest across (its joined cell's furthest atom, of Y, moved 0.57 Å; less sure, for a field in a slab, next to no gap in the joined cell, states deep in a bare slab's gap and a rearranged bare slab)", "in the same DFT with Y₆WO₁₂ ending in YO, YO₂ at 0.7 Å, YO₂ at 1.8 Å, YO at 2.5 Å, which ranks 0.73 J/m² behind: valence offset +0.27 eV, conduction offset +1.16 eV, dipole +1.15 eV and work of separation 0.59 J/m², with a bare ionisation energy of 5.28 eV for Y₆WO₁₂ and C–O nearest across (its joined cell's furthest atom, of C, moved 0.29 Å; less sure, for a field in a slab, states deep in a bare slab's gap and a rearranged bare slab)"], "bonding": "shortest distance across 1.40 Å (C–O, the film's atom first); contacts within 1.17 times their covalent radii and 0.7 Å of both atoms' shortest: C–O 2.5 per nm² at 1.40 Å, C–Y 7.4 per nm² at 2.41–2.81 Å, C–W 2.5 per nm² at 2.70 Å", "structure": {"cell_A": [[6.418, 0.0, 0.0], [-0.967, 6.345, 0.0], [0.0, 0.0, 48.0]], "symbols": "O Y Y O O O O Y Y O O Y O O W O O Y O O Y Y O O O O Y Y O O Y O O W O O Y O O Y Y O O O O Y Y O O Y O O W O O Y O C C C C C C C C C C C C C C H C C C C C C C C C C C C C C H C C C C C C C C C C C C C C H C C C C C C C C C C C C C C H C C C C C C C C C C C C C C H C C C C C C C C C C C C C C H C C C C C C C C C C C C C C H C C C C C C C C C C C C C C H", "substrate_atoms": 57, "positions_from_the_learned_potential_A": [[3.31, 2.96, 7.14], [5.41, 2.53, 7.26], [3.36, 5.12, 7.76], [5.46, 4.58, 7.72], [1.44, 6.05, 7.85], [4.74, 0.94, 8.59], [0.52, 2.55, 8.84], [2.53, 1.62, 8.85], [0.47, 4.73, 9.37], [2.84, 4.27, 9.66], [1.27, 0.32, 10.33], [5.77, 1.45, 10.53], [5.35, 3.81, 10.96], [3.32, 2.18, 11.2], [3.5, 4.07, 11.47], [3.74, 6.01, 11.64], [1.68, 4.37, 11.99], [2.23, 0.38, 12.33], [0.31, 1.55, 12.54], [4.08, 3.96, 13.28], [0.04, 3.54, 13.4], [5.48, 0.18, 13.87], [0.1, 5.68, 13.99], [3.37, 0.83, 14.13], [5.6, 2.14, 14.99], [1.49, 3.64, 15.13], [3.49, 2.79, 15.25], [1.55, 5.78, 15.72], [3.92, 5.35, 15.84], [2.24, 1.42, 16.58], [0.32, 2.59, 16.79], [-0.08, 4.93, 17.22], [4.27, 3.31, 17.48], [4.48, 5.22, 17.68], [5.67, 0.79, 17.88], [2.63, 5.51, 18.14], [3.2, 1.5, 18.58], [1.28, 2.68, 18.79], [5.05, 5.09, 19.53], [1.01, 4.66, 19.64], [0.02, 1.36, 20.05], [1.99, 0.46, 20.23], [4.31, 1.95, 20.4], [0.17, 3.27, 21.3], [2.43, 4.78, 21.44], [4.43, 3.89, 21.47], [3.35, 0.56, 22.0], [5.79, 0.03, 21.84], [3.21, 2.59, 22.9], [1.28, 3.74, 23.23], [0.8, 6.05, 23.44], [5.3, 4.43, 23.69], [6.32, 0.02, 23.56], [0.17, 1.82, 23.87], [4.59, 0.22, 24.2], [4.43, 2.57, 24.73], [2.23, 3.24, 25.39], [4.92, 2.69, 39.76], [-0.12, 2.43, 39.27], [-0.12, 2.43, 37.73], [5.39, 1.37, 37.21], [5.39, 1.37, 35.67], [4.92, 2.69, 35.15], [4.92, 2.69, 33.61], [-0.12, 2.42, 33.09], [-0.12, 2.43, 31.55], [5.39, 1.37, 31.03], [5.38, 1.36, 29.45], [4.91, 2.69, 28.97], [4.9, 2.69, 27.35], [-0.16, 2.43, 26.9], [4.92, 2.69, 40.86], [0.79, 3.49, 39.76], [2.17, 3.22, 39.27], [2.17, 3.22, 37.73], [1.26, 2.16, 37.21], [1.26, 2.16, 35.67], [0.79, 3.48, 35.15], [0.79, 3.48, 33.61], [2.16, 3.22, 33.09], [2.16, 3.22, 31.55], [1.26, 2.16, 31.03], [1.25, 2.16, 29.46], [0.79, 3.48, 28.95], [0.76, 3.48, 27.3], [2.16, 3.23, 26.79], [0.79, 3.49, 40.86], [3.08, 4.28, 39.76], [4.45, 4.01, 39.27], [4.45, 4.01, 37.73], [3.54, 2.95, 37.21], [3.54, 2.95, 35.67], [3.07, 4.28, 35.15], [3.07, 4.28, 33.61], [4.45, 4.01, 33.09], [4.45, 4.01, 31.55], [3.54, 2.95, 31.03], [3.54, 2.95, 29.47], [3.07, 4.27, 28.96], [3.08, 4.28, 27.34], [4.43, 3.99, 26.85], [3.08, 4.28, 40.86], [5.36, 5.07, 39.76], [0.32, 4.81, 39.27], [0.32, 4.81, 37.73], [5.83, 3.75, 37.21], [5.83, 3.75, 35.67], [5.36, 5.07, 35.15], [5.36, 5.07, 33.61], [0.32, 4.8, 33.09], [0.32, 4.8, 31.55], [5.83, 3.75, 31.03], [5.83, 3.74, 29.46], [5.36, 5.07, 29.04], [5.34, 5.06, 27.13], [0.3, 4.8, 26.95], [5.36, 5.07, 40.86], [1.23, 5.87, 39.76], [2.61, 5.6, 39.27], [2.61, 5.6, 37.73], [1.7, 4.54, 37.21], [1.7, 4.54, 35.67], [1.23, 5.86, 35.15], [1.23, 5.86, 33.61], [2.6, 5.6, 33.09], [2.6, 5.6, 31.55], [1.69, 4.54, 31.03], [1.69, 4.54, 29.47], [1.22, 5.86, 29.05], [1.22, 5.86, 27.16], [2.6, 5.6, 27.0], [1.23, 5.87, 40.86], [4.48, 0.31, 39.76], [5.86, 0.05, 39.27], [5.86, 0.05, 37.73], [3.98, 5.33, 37.21], [3.98, 5.33, 35.67], [4.48, 0.31, 35.15], [4.48, 0.31, 33.61], [5.86, 0.04, 33.09], [5.86, 0.05, 31.55], [3.98, 5.33, 31.03], [3.98, 5.33, 29.46], [4.48, 0.3, 29.02], [4.47, 0.32, 27.17], [5.85, 0.04, 26.89], [4.48, 0.31, 40.86], [0.35, 1.11, 39.76], [1.73, 0.84, 39.27], [1.73, 0.84, 37.73], [-0.15, 6.13, 37.21], [-0.15, 6.13, 35.67], [0.35, 1.1, 35.15], [0.35, 1.1, 33.61], [1.72, 0.84, 33.09], [1.72, 0.84, 31.55], [-0.15, 6.13, 31.03], [-0.16, 6.13, 29.46], [0.34, 1.1, 29.05], [0.33, 1.11, 27.12], [1.71, 0.84, 26.96], [0.35, 1.11, 40.86], [2.64, 1.9, 39.76], [4.01, 1.63, 39.27], [4.01, 1.63, 37.73], [3.1, 0.58, 37.21], [3.1, 0.57, 35.67], [2.63, 1.9, 35.15], [2.63, 1.9, 33.61], [4.01, 1.63, 33.09], [4.01, 1.63, 31.55], [3.1, 0.57, 31.03], [3.11, 0.57, 29.46], [2.63, 1.9, 28.96], [2.62, 1.89, 27.34], [3.99, 1.64, 26.89], [2.64, 1.9, 40.86]], "relaxed_positions_A": [[3.31, 2.96, 7.14], [5.41, 2.53, 7.26], [3.36, 5.12, 7.76], [5.46, 4.58, 7.72], [1.44, 6.05, 7.85], [4.74, 0.94, 8.59], [0.52, 2.55, 8.84], [2.53, 1.62, 8.85], [0.47, 4.73, 9.37], [2.84, 4.27, 9.66], [1.27, 0.32, 10.33], [5.77, 1.45, 10.53], [5.35, 3.81, 10.96], [3.32, 2.18, 11.2], [3.5, 4.07, 11.47], [3.74, 6.01, 11.64], [1.68, 4.37, 11.99], [2.23, 0.38, 12.33], [0.31, 1.55, 12.54], [4.08, 3.96, 13.28], [0.04, 3.54, 13.4], [5.48, 0.18, 13.87], [0.1, 5.68, 13.99], [3.37, 0.83, 14.13], [5.6, 2.14, 14.99], [1.49, 3.64, 15.13], [3.49, 2.79, 15.25], [1.55, 5.78, 15.72], [3.92, 5.35, 15.84], [2.24, 1.42, 16.58], [0.32, 2.59, 16.79], [-0.08, 4.93, 17.22], [4.27, 3.31, 17.48], [4.48, 5.22, 17.68], [5.67, 0.79, 17.88], [2.63, 5.51, 18.14], [3.2, 1.5, 18.58], [1.28, 2.68, 18.79], [5.05, 5.09, 19.53], [1.01, 4.66, 19.64], [0.02, 1.35, 20.09], [2.0, 0.46, 20.2], [4.31, 1.97, 20.4], [0.17, 3.28, 21.3], [2.41, 4.78, 21.42], [4.43, 3.93, 21.47], [3.37, 0.57, 21.98], [5.81, 0.01, 21.86], [3.17, 2.61, 22.87], [1.28, 3.75, 23.2], [0.78, 6.04, 23.43], [5.26, 4.42, 23.67], [6.31, 0.02, 23.64], [0.17, 1.83, 23.84], [4.49, 0.29, 24.05], [4.43, 2.55, 24.64], [2.46, 3.21, 25.51], [5.53, 2.56, 39.84], [0.49, 2.29, 39.35], [0.49, 2.29, 37.81], [6.0, 1.23, 37.29], [6.0, 1.23, 35.75], [5.53, 2.55, 35.23], [5.53, 2.55, 33.69], [0.49, 2.29, 33.17], [0.49, 2.29, 31.63], [6.0, 1.23, 31.11], [6.02, 1.23, 29.39], [5.48, 2.57, 28.97], [5.28, 2.64, 27.32], [0.23, 2.38, 26.9], [5.53, 2.56, 40.94], [1.4, 3.35, 39.84], [2.78, 3.08, 39.35], [2.78, 3.08, 37.81], [1.87, 2.02, 37.29], [1.87, 2.02, 35.75], [1.4, 3.34, 35.23], [1.4, 3.34, 33.69], [2.77, 3.08, 33.17], [2.78, 3.08, 31.63], [1.87, 2.02, 31.11], [1.87, 2.03, 29.61], [1.36, 3.32, 29.07], [1.12, 3.4, 27.53], [2.47, 3.21, 26.91], [1.4, 3.35, 40.94], [3.69, 4.14, 39.84], [5.06, 3.88, 39.35], [5.06, 3.88, 37.81], [4.15, 2.82, 37.29], [4.15, 2.82, 35.75], [3.68, 4.14, 35.23], [3.68, 4.14, 33.69], [5.06, 3.87, 33.17], [5.06, 3.87, 31.63], [4.15, 2.82, 31.11], [4.14, 2.84, 29.54], [3.65, 4.15, 29.0], [3.45, 4.25, 27.38], [4.78, 3.97, 26.83], [3.69, 4.14, 40.94], [5.97, 4.94, 39.84], [0.93, 4.67, 39.35], [0.93, 4.67, 37.81], [6.44, 3.61, 37.29], [6.44, 3.61, 35.75], [5.97, 4.93, 35.23], [5.97, 4.93, 33.69], [0.93, 4.67, 33.17], [0.93, 4.67, 31.63], [6.44, 3.61, 31.11], [6.42, 3.59, 29.58], [6.08, 4.92, 29.03], [5.64, 5.02, 26.68], [0.45, 4.79, 27.49], [5.97, 4.93, 40.94], [1.84, 5.73, 39.84], [3.22, 5.46, 39.35], [3.22, 5.46, 37.81], [2.31, 4.4, 37.29], [2.31, 4.4, 35.75], [1.84, 5.72, 35.23], [1.84, 5.72, 33.69], [3.21, 5.46, 33.17], [3.21, 5.46, 31.63], [2.31, 4.4, 31.11], [2.3, 4.4, 29.57], [1.82, 5.73, 29.13], [1.54, 5.83, 27.61], [2.93, 5.59, 27.11], [1.84, 5.73, 40.94], [5.09, 0.18, 39.84], [6.47, -0.09, 39.35], [6.47, -0.09, 37.81], [4.59, 5.2, 37.29], [4.59, 5.2, 35.75], [5.09, 0.17, 35.23], [5.09, 0.17, 33.69], [6.47, -0.09, 33.17], [6.47, -0.09, 31.63], [4.59, 5.19, 31.11], [4.62, 5.19, 29.44], [5.08, 0.15, 29.09], [4.77, 0.29, 26.76], [6.18, 0.01, 26.34], [5.09, 0.18, 40.94], [0.96, 0.97, 39.84], [2.34, 0.7, 39.35], [2.34, 0.7, 37.81], [0.46, 5.99, 37.29], [0.46, 5.99, 35.75], [0.96, 0.96, 35.23], [0.96, 0.97, 33.69], [2.33, 0.7, 33.17], [2.34, 0.7, 31.63], [0.46, 5.99, 31.11], [0.47, 5.99, 29.63], [1.07, 0.94, 29.03], [0.64, 1.11, 26.69], [1.85, 0.82, 27.49], [0.96, 0.97, 40.94], [3.25, 1.76, 39.84], [4.62, 1.5, 39.35], [4.62, 1.5, 37.81], [3.71, 0.44, 37.29], [3.71, 0.44, 35.75], [3.24, 1.76, 35.23], [3.24, 1.76, 33.69], [4.62, 1.49, 33.17], [4.62, 1.49, 31.63], [3.71, 0.44, 31.11], [3.72, 0.45, 29.55], [3.22, 1.81, 29.05], [2.97, 1.85, 27.52], [4.3, 1.59, 26.85], [3.25, 1.76, 40.94]], "largest_force_eV_per_A": 0.245}, "notes_on_the_results": {"warnings": ["The slab of C carries a field, by which its levels are put 0.15 eV higher at the interface than in its middle. The values are less sure for that.", "Alone, the slab of C has states deep in its gap, as a face that isn't fully reconstructed does. Its bare levels, the dipole and the work may therefore be far from a real surface's, and so may the line-up where the crystals hardly bond.", "Alone, the slab of C has rearranged, moving an atom of C by 1.2 Å. Its bare levels are that slab's, and the work is measured against it."]}, "run_times": ["structure search with the learned potential PET-MAD and D3 (177 atoms): 1,249 s on 16 vCPUs (AMD EPYC).", "r²SCAN+rVV10 potentials and edges of a bulk crystal in our DFT code, 2 runs (2 to 19 atoms): 6 to 7 s each on 16 vCPUs (AMD EPYC, Intel Xeon).", "HSE06 band edges of a bulk crystal in our DFT code (19 atoms): 8 s on 60 vCPUs (AMD EPYC).", "HSE06 band edges of a bulk crystal in our DFT code (2 atoms): 4 s on 16 vCPUs (AMD EPYC).", "r²SCAN+rVV10 relaxation of a slab in our DFT code, 10 runs (57 to 177 atoms): 56 to 2,629 s each on 16 vCPUs (AMD EPYC, Intel Xeon).", "r²SCAN+rVV10 single point of a slab in our DFT code, 7 runs (57 to 177 atoms): 32 to 172 s each on 16 vCPUs (AMD EPYC, Intel Xeon)."]}